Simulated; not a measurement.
{"series": "Pairs of B on a site of Si with a defect on a site of O in orthorhombic Si2N2O, at the charge 0", "what_changes": "the partner", "about": "These values are gathered from the members' own records, and the series may have further members that aren't given here. A pair of members is compared in the methods that have both. The methods disagree on it if two put it in opposite orders, each by more than any stated margin, and it's otherwise too close to tell if one is within that margin. Signs are counted likewise. A percentage is null where the mean size is within the margin. Agreement between methods doesn't show that they're right.", "quantities": [{"quantity": "the relaxation volume, in Å³", "methods_and_checks": ["Plane-wave PAW DFT, from supercells' stresses, with each method on its own lattice. Against measurements, and as a share of their mean size, HSE06 missed the volumes of 12 dopants in Si, Ge, GaAs and diamond by 20% on average, the pressure shifts of 16 levels in Si, Ge, GaAs and InP by 19%, and the traceless dipoles of 6 defects in Si and diamond by 26%, with every clear sign right. Most of those levels' shifts are largely the band's own. No other host was checked, and so no oxide or nitride."], "members": [{"member": "F on a site of O", "HSE06": -2.8, "DD-r²SCAN": -2.7, "r²SCAN": -2.7}, {"member": "N on a site of O", "HSE06": -5.9, "DD-r²SCAN": -5.3, "r²SCAN": -6.1}, {"member": "a vacancy of O", "HSE06": -4.0, "DD-r²SCAN": -4.0, "r²SCAN": -4.1}], "agreement": {"margin": 0.7, "all methods": {"on_each_member's_sign": {"agree": 3, "disagree": 0}, "on_each_pair's_order": {"agree": 3, "disagree": 0}}, "DD-r²SCAN against HSE06": {"on_each_member's_sign": {"agree": 3, "disagree": 0}, "on_each_pair's_order": {"agree": 3, "disagree": 0}, "mean_difference": 0.233, "mean_absolute_difference_as_percent_of_the_mean_size": 5.5, "mean_absolute_difference_in_changes_between_members_as_percent_of_their_mean_size": 19.4}, "r²SCAN against HSE06": {"on_each_member's_sign": {"agree": 3, "disagree": 0}, "on_each_pair's_order": {"agree": 3, "disagree": 0}, "mean_difference": -0.0667, "mean_absolute_difference_as_percent_of_the_mean_size": 3.1, "mean_absolute_difference_in_changes_between_members_as_percent_of_their_mean_size": 9.7}}}]}